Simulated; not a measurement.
{"property": "local vibrational modes of a defect", "host": "wurtzite AlN", "formula": "AlN", "defect": "Be on a site of Al paired with Sc on a site of Al", "symbol": "Be_Al–Sc_Al", "charge": "+1", "space_group_of_the_host": "P6_3mc", "series": ["Local modes of Be on a site of Al paired with another defect, in wurtzite AlN", "Local modes of Be_Al–Sc_Al in wurtzite AlN, by charge", "Local modes of Be_Al–Sc_Al(+1) across hosts"], "method": "Every value is calculated by DFT, and not measured, in the plane-wave PAW program VASP 6.6.1, and is in the meta-GGA r²SCAN unless it's under another method's name. The cell has 160 sites, on the lattice of r²SCAN in our DFT code, with one mean-value k-point, a cutoff of 500 eV and the PAW files Al, Be, N_GW_new and Sc_sv_GW. Its charge has a uniform background, and its forces no correction for that. Each run began with a rough one in PBEsol, from neutral atoms, whose mismatch in charge can set off a BRMIX warning there. The form and spin that it starts from were the lowest at this charge in HSE06, in a search of many sites, shapes and spins in our DFT code, on an earlier build, in which this charge is stable for some Fermi levels. That leaves out states whose carrier spreads into the host's bands. Such a search misses a lower form in about 4% of cases. r²SCAN relaxed that start, and moved the light atom (Be#1) by ±0.02 Å along three axes. The other force constants began as the perfect supercell's in r²SCAN, with guessed springs for new bonds. Those that a local mode needs were then calculated, by further moves along it, until at least 95% of it lay along calculated moves. That analysis is by our own code. To compare methods, r²SCAN, the screened hybrid HSE06 and the GGAs PBEsol and RPBE were each set to relax the defect in a cell of 72 sites with one k-point, and to move one light atom there along its stiffest axis. All keep that one lattice. Each method's own would change its values. There is no dispersion term, spin–orbit coupling, temperature or zero-point expansion of the lattice.", "lab_check": "For modes of heavier atoms, r²SCAN passed a check against 45 measured lines in semiconductors, with none in an oxide. It found no mode for one. Its harmonic values of the rest were 2.0% off on average and 9% at worst, and its changes between defects in one host were 8% off, with the right sign in 269 of the 270 that were over 3%. HSE06 was about 2% off, and PBEsol and RPBE 3 to 4% too low. Over both H and heavier atoms, 45 isotope shifts were 4.6% off. Most of the measured lines were read in abstracts, reviews and tables, and no mode in a gap of the host's bands was among them.", "known_error": "Most defects' modes in such crystals differ by under 3% between this cell and a smaller one. But among those for which the smaller was given up, as here, they differed by up to 15%, and no cell larger than this one was tried. Harder PAW files at 950 eV changed 115 defects' modes by 0.5% on average and 7% at most. Moving every atom changed three defects' by at most 0.2%. A mode near a band's edge can count as local in one cell and not in another, and one can be missed if it's weakly localised, above all in a gap, or if it lies mostly on a displaced neighbour. Under 1,000 cm⁻¹ HSE06's values, which come from its forces, are now and then rough. ", "definitions": "A local mode here lies outside the perfect crystal's phonon bands (over 1% above their top, or in a gap and 2.5% clear of them), and has at least 30% of its kinetic energy on the light atoms and their neighbours. The defect's other atoms may have modes of their own, which are given apart, and only where they were calculated and lie over 2% above the bands. The point group is that of the atoms within about 3 Å of the defect, to 0.05 Å. Modes that it makes degenerate are given as one, at their mean, since the cell's shape and its k-points can split them, and can lower the point group too. Wavenumbers are harmonic unless they're called anharmonic, and are for each element's commonest isotope. Whether a mode shows in infrared absorption or Raman scattering isn't calculated. A light atom's force constants and own wavenumbers are with every other atom held, along its three principal axes, and aren't lines of a spectrum. Its quartiles are those of the wavenumbers among which its kinetic energy along that axis is shared once all atoms move. Inside the host's bands these are rough, since they rest mostly on the perfect crystal's force constants, and are no sharp lines. A small v is a vacancy.", "notes": ["In the search this charge was stable over less than 0.15 eV of Fermi levels in HSE06 and not stable in r²SCAN, so it may not occur in equilibrium.", "In r²SCAN an empty level lies only 0.17 eV above a filled one of the same spin, which can soften its modes too much.", "A smaller cell, of 72 sites, was tried first and given up. A light atom's bond came out 1.0% off the search's."], "structure_in_r²SCAN": {"shape": "One Sc lies on a 4-fold site of Al, with 4 N at 2.02 to 2.11 Å. One Be lies 0.42 Å from a 4-fold site of Al, with 3 N at 1.69 to 1.70 Å. Those two atoms are 3.13 Å apart.", "point_group": "C1", "atoms_Å": {"Be#1": "0.000 0.000 0.000", "N#2": "0.094 1.673 -0.180", "N#3": "1.318 -1.039 -0.262", "N#4": "-1.421 -0.920 -0.199", "Sc#5": "3.110 -0.076 0.301", "N#6": "0.092 -0.053 2.540"}, "largest_force_left_eV/Å": 0.004}, "electrons_in_r²SCAN": {"net_spin_μB": 2, "moments_in_the_atoms'_spheres_μB": {"N#3": 0.38, "N#4": 0.13, "N#6": 0.52}, "least_gap_within_one_spin_at_the_k_point_eV": 0.17, "energies_of_other_net_spins_above_it_unrelaxed_with_72_sites_and_one_k_point_eV": {"0 μB, with every electron paired (opposed spins weren't tried, and may lie lower)": 0.65, "4 μB": 5.27}}, "top_of_the_host's_phonon_bands_in_r²SCAN": "898 cm⁻¹, from the force constants of a perfect cell of 160 sites. Those lack the long-range field of the longest longitudinal optical waves, which may lie higher, or in a gap. Without that field a gap among the optical bands can also close, and a mode in it then isn't listed.", "local_modes": "In r²SCAN none was found about Be#1, whose motion is shared among the host's own modes, or only weakly localised.", "light_atoms_in_r²SCAN": [{"atom": "Be#1", "neighbours_Å": {"N#2": 1.686, "N#3": 1.698, "N#4": 1.704}, "principal_axes": [{"axis": "-0.10 0.99 -0.04", "force_constant_eV/Å²": 12.2, "own_wavenumber_cm⁻¹": 608, "quartiles_cm⁻¹": [380, 620, 740]}, {"axis": "1.00 0.10 0.02", "force_constant_eV/Å²": 11.1, "own_wavenumber_cm⁻¹": 579, "quartiles_cm⁻¹": [470, 550, 690]}, {"axis": "-0.02 0.04 1.00", "force_constant_eV/Å²": 5.39, "own_wavenumber_cm⁻¹": 403, "quartiles_cm⁻¹": [290, 370, 440]}]}], "own_wavenumber_of_Be#1_along_its_stiffest_axis": {"by_method_with_72_sites_and_one_k_point_cm⁻¹": {"r²SCAN": 622, "HSE06": 669, "PBEsol": 589, "RPBE": 609}, "methods'_range_as_%_of_their_mean": 12.8}, "bonds_by_method_with_72_sites_and_one_k_point_Å": {"mean from Be#1 to N#2, N#3 and N#4": {"r²SCAN": 1.693, "HSE06": 1.687, "PBEsol": 1.706, "RPBE": 1.699}}, "host_crystal": {"primitive_cell_Å": ["3.1071 0.0000 0.0000", "-1.5536 2.6908 0.0000", "0.0000 0.0000 4.9789"], "supercell_matrices": {"160 sites": [[-4, 0, 0], [1, -2, 2], [2, 5, 0]], "72 sites": [[-3, -1, -1], [3, 1, -1], [0, -3, 1]]}}, "run_times": ["r²SCAN relaxation, force constants and local modes, in VASP, in the small cell (72 atoms): 2,169 s on 16 vCPUs (AMD EPYC).", "r²SCAN relaxation, force constants and local modes, in VASP, in the main cell (160 atoms): 8,344 s on 16 vCPUs (Intel Xeon).", "r²SCAN relaxation and displacements, in VASP, in the small cell (72 atoms): 1,181 s on 16 vCPUs (AMD EPYC).", "HSE06 relaxation and displacements, in VASP, in the small cell (72 atoms): 718 s on 32 vCPUs (Intel Xeon).", "PBEsol relaxation and displacements, in VASP, in the small cell (72 atoms): 545 s on 16 vCPUs (AMD EPYC).", "RPBE relaxation and displacements, in VASP, in the small cell (72 atoms): 349 s on 16 vCPUs (AMD EPYC).", "r²SCAN single point at another spin, in VASP, in the small cell, 2 runs (72 atoms): 107 to 185 s each on 16 vCPUs (AMD EPYC)."]}